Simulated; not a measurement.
{"formula": "LaYSi", "space_group": "I4/mmm", "property": "orbital make-up of the electronic states", "method": {"name": "r²SCAN, with Löwdin's projections of the states", "program": "our DFT code", "known_error": "In our tests on 61 crystals, our DFT code and VASP agreed within 0.05 eV on a centre and 1 point on a share nine times in ten, but another choice of orbitals often changes a share by 10 to 60% of itself, and typically moves a centre by 0.1 eV, or by 0.3 for an early metal's d and 0.7 for a metal's p."}, "notes": ["Our DFT code projects the states on free atoms' orbitals, made orthogonal by Löwdin's method, and our own script averages over energy, so counts and shares are approximate.", "A shell's centre is the mean energy of the middle 80% of its filled states, over all its element's atoms, and its marks are the means around their 10% and 90% points. Its count includes its share of the bonds, so a formally empty shell has one too.", "Energies are from the Fermi level, and states are counted down to −12 eV, or −17 for La 5d, Y 4d and Si 3p. A shell may have gaps between its marks, so its centre is a mean and needn't be a level. Weight in a distant band can pull a mark far out, and the centre too.", "Densities of states are of both spins, and are converged to about 5%, except beside narrow peaks and in dips. Those at the Fermi level are averaged over about 0.1 eV, so beside a steep edge they take in its tail.", "The rest of the states lies in shells that aren't named, such as most elements' outer s, or in no orbital, as between the atoms. Most metals' empty p shells aren't projected on, so their neighbours' counts and shares take in part of that weight.", "The d shells of La and Y are wide enough to take in part of the neighbours' states, so their weight in the filled states and at the Fermi level can be too high.", "The f shell of La is empty in the free atom, so its count is mixed in from other states, and its weight in the filled states and at the Fermi level depends much on the projection.", "The remaining notes are on the crystal's structure and ground state.", "r²SCAN can give a metal moments that are too large, or that the real one lacks, and can choose the wrong order."], "structure": {"cell": {"a": 4.522, "c": 16.634}, "sites": [["La", "4e", 0, 0, 0.1812], ["Y", "4c", 0, 0.5, 0], ["Si", "4e", 0, 0, 0.3754]], "relaxed_in": "r²SCAN", "starting_structure": "a guess, made by putting other elements into another crystal's structure, and relaxing or resizing it with learned potentials"}, "values": {"filled_shells": {"La 5d": {"electrons_per_atom": 2.1, "centre_eV": -1.48, "lower_mark_eV": -4.9, "upper_mark_eV": -0.3}, "La 4f": {"electrons_per_atom": 0.1, "centre_eV": -1.21, "lower_mark_eV": -3.4, "upper_mark_eV": -0.2}, "Y 4d": {"electrons_per_atom": 2.0, "centre_eV": -1.63, "lower_mark_eV": -5.1, "upper_mark_eV": -0.3}, "Si 3p": {"electrons_per_atom": 3.1, "centre_eV": -1.8, "lower_mark_eV": -2.9, "upper_mark_eV": -0.9}}, "states_at_the_fermi_level_per_eV_per_atom": 0.64, "mean_states_per_eV_per_atom_in_ranges_from_the_fermi_level": {"−1.5 to 0 eV": 0.81, "−0.3 to 0 eV": 0.63, "0 to 0.3 eV": 0.63, "0 to 1.5 eV": 0.95}, "shares_at_the_fermi_level_percent": {"Y 4d": 43, "La 5d": 36, "Si 3p": 8, "La 4f": 3, "the rest": 10}, "states_at_the_fermi_level_per_eV_per_atom_of_its_element": {"La 5d": 0.69, "La 4f": 0.063, "Y 4d": 0.84, "Si 3p": 0.14}}, "ground_state": {"method": "r²SCAN", "program": "our DFT code", "energy_above_hull_meV_per_atom": 35, "magnetic_order": "ferromagnetic"}, "notes_on_the_results": {"notes": ["Within 1.5 eV of the Fermi level the density of states, per eV and atom and averaged over about 0.1 eV, is highest (1.65) at the lower end of that range. Within 1.5 eV of the Fermi level it is lowest (0.60) at −0.90 eV."]}, "run_times": {"this_property": ["Our DFT code, r²SCAN single point with density of states (6 atoms, 8×8×8 k-mesh, 15×15×15 k-mesh for the density of states, spin-polarised): 29 s on 16 vCPUs (AMD EPYC)."]}}